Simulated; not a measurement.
{"formula": "Zr3Pd12Ag", "space_group": "P4/mmm", "property": "Bader charges", "method": {"name": "r²SCAN, with Bader's analysis of the density", "program": "our DFT code", "known_error": "In our tests on over 100 crystals, our DFT code's and VASP's mean charges of an element differed by 0.01 e in the median, and by about 0.3 e at most, in perchlorates, where our DFT code's match a calculation with all the electrons."}, "notes": ["Sites are numbered by element in the order of the structure's list, and are given only where an element's atoms differ by 0.05 e or more.", "A Bader charge is not an oxidation state: in a salt it's usually smaller, and in an alloy it also counts how the atoms share the space.", "Our own script averages the atoms' charges, and gives any maximum of the density on a bond between two like atoms of a non-metal or metalloid to those atoms.", "Electrons between the atoms, as in an electride, count as an atom's unless the density has a maximum there."], "structure": {"cell": {"a": 3.988, "c": 15.995}, "sites": [["Zr", "1a", 0, 0, 0], ["Zr", "2g", 0, 0, 0.255], ["Pd", "1c", 0.5, 0.5, 0], ["Pd", "1d", 0.5, 0.5, 0.5], ["Pd", "2h", 0.5, 0.5, 0.248], ["Pd", "4i", 0, 0.5, 0.1241], ["Pd", "4i", 0, 0.5, 0.3723], ["Ag", "1b", 0, 0, 0.5]], "relaxed_in": "r²SCAN", "starting_structure": "a guess, made by putting other elements into another crystal's structure, and relaxing or resizing it with learned potentials"}, "values": {"mean_charges_e": {"Zr": 1.81, "Pd": -0.46, "Ag": 0.11}, "charges_of_unlike_sites_e": {"Pd1": -0.58, "Pd2": -0.13, "Pd3": -0.55, "Pd4": -0.57, "Pd5": -0.36}, "mean_basin_volumes_Å3": {"Zr": 12.4, "Pd": 16.8, "Ag": 15.7}}, "ground_state": {"method": "r²SCAN", "program": "our DFT code", "energy_above_hull_meV_per_atom": 0, "magnetic_order": "none"}, "run_times": {"this_property": ["Our DFT code, r²SCAN single point with Bader charges (16 atoms, 864 k-points): 22 s on 16 vCPUs (AMD EPYC)."]}}